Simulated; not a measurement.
{"formula": "NaEu2Te3", "space_group": "C2/c", "property": "plasma frequency and Fermi velocity", "method": {"name": "r²SCAN+rVV10", "program": "The DFT code and BoltzTraP2 26.3.1", "known_error": "In our tests on 28 metals, its plasma frequencies missed the measured ones by 13% in the median and were mostly too high, most of all in the magnets Fe and FeSn, at 1.7 and 2.6 times the measured."}, "notes": ["BoltzTraP2 interpolated the bands from 1233 irreducible k-points. The sums over the Fermi surface are at 300 K, without spin–orbit coupling. The plasma frequency is Drude's, unscreened. All electrons are taken to have one mean free path λ, which isn't calculated. Correlations that make electrons heavier are left out.", "These are the figures of the magnetic order that is given, and can change much with that order.", "The remaining notes are on the crystal's structure and ground state.", "r²SCAN can make the volume of a compound of divalent Eu 5% too small."], "caution": "Some of these results are doubtful; see the notes after them.", "values": {"plasma_frequency_eV": 0.89, "rms_fermi_velocity_1e5_m_per_s": 1.02, "resistivity_times_mean_free_path_1e-16_ohm_m2": 75.3, "lowest_plasma_frequency_eV": 0.74, "highest_plasma_frequency_eV": 1.02, "resistivity_times_mean_free_path_along_best_axis_1e-16_ohm_m2": 59.7, "resistivity_times_mean_free_path_along_worst_axis_1e-16_ohm_m2": 92.7, "spin_polarisation_of_current_percent": 100}, "structure": {"cell": {"a": 7.858, "b": 13.649, "c": 7.883, "beta": 109.69}, "sites": [["Na", "4e", 0, 0.5829, 0.25], ["Eu", "4e", 0, 0.2523, 0.25], ["Eu", "4e", 0, 0.9159, 0.25], ["Te", "4c", 0.25, 0.25, 0], ["Te", "8f", 0.2428, 0.0849, 0.5001]], "relaxed_in": "r²SCAN+rVV10", "starting_structure": "a guess, made by putting other elements into another crystal's structure, and relaxing or resizing it with learned potentials"}, "ground_state": {"method": "r²SCAN+rVV10", "program": "dft", "energy_above_hull_meV_per_atom": 5, "magnetic_order": "ferromagnetic"}, "notes_on_the_results": {"notes": ["The plasma frequency is 1.02 eV at 5° from the normal to the ab plane, 0.89 along b and 0.74 at 5° from a, with a root mean square of 0.89.", "The resistivity times λ is 59.7 × 10⁻¹⁶ Ω m² at 6° from the normal to the ab plane, 81.2 along b and 92.7 at 6° from a, with a harmonic mean of 75.3.", "The mean plasma frequency is 0.89 eV for the majority spin and 0.00 eV for the minority spin, which add in squares. In these sums the two spins have 0.98 and 0.00 states per eV and atom. With one relaxation time, the current's spin polarisation is 100%, in favour of the majority spin.", "r²SCAN+rVV10 puts europium's filled 4f states too high, so the real crystal may be a semiconductor, with no Fermi surface.", "The remaining notes are on the crystal's structure and ground state.", "r²SCAN puts europium's filled 4f states too high, which often closes a gap, and then makes its magnetic order unreliable. In that functional the crystal's electrons nearly fill whole bands, so the real one may well be a semiconductor.", "Spin–orbit coupling takes the ground state's density of states at the Fermi level from 1.02 to 1.40 per eV per atom. So large a change may come from a sharp peak, and is then unreliable.", "r²SCAN+rVV10 can choose the wrong magnetic order in a metal."]}, "run_times": {"this_property": ["r²SCAN+rVV10 single point with band energies, 9 runs (12 atoms, 288 k-points, spin-polarised): from 92 s to 4.7 min (both of those: bands at 411 k-points) on 16 vCPUs, summing to 24 min.", "BoltzTraP2, band interpolation and Boltzmann transport, 4 runs (12 atoms, 24 bands): from 6 s (64 irreducible k-points) to 15 s (1,233 irreducible k-points) on 4 vCPUs (AMD EPYC), summing to 36 s.", "Together these used 6.3 vCPU-hours."]}}